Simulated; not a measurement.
{"series": "Fe clusters on bare RuAl(110)", "what_changes": "the number of atoms", "about": "These values are gathered from the members' own records, and the series may have further members that aren't given here. A pair of members is compared in the methods that have both. The methods disagree on it if two put it in opposite orders, each by more than any stated margin, and it's otherwise too close to tell if one is within that margin. Signs are counted likewise. A percentage is null where the mean size is within the margin. Agreement between methods doesn't show that they're right.", "quantities": [{"quantity": "binding of the last atom, against a lone adatom, in eV", "methods_and_checks": ["Slab DFT in our DFT code, on the lowest flat and heaped clusters that a search with learned potentials and DFT found. Each semilocal method relaxed those, and any hybrid's or VASP's values are single points. A positive binding is a gain. One that breaks or much stretches a bond of the slab counts as reacted, and is used only where no other was found, or where most clusters react. A cluster is heaped if an atom sits on top of others, or stands over 1.2 Å above one and clearly further from the slab, so an upright one counts. Any other is called flat, and can be tilted, puckered or even three-dimensional. Either may be a saddle. This method missed our own marks against measurements. In r²SCAN+rVV10, dimers' binding on metals had a median error of 47% (0.09 eV; always guessing the measured median gives 34%), too strong in 6 of 14, with the right sign in 10 of 11 changes over 0.1 eV. Lone atoms' binding, nearly all on metals, had a median error of 26% (0.53 eV; always guessing the measured median gives 15%), too strong in 21 of 26, with the right sign in 48 of 62 changes over 0.1 eV. Whether the flat cluster of six is the lower gave the observed wetting in 50 of 59 pairs, and wrongly said 'wets' in 9 and 'does not wet' in 0, while guessing that metals alone are wetted gets 50. No nitride, silica or passivated face was among these. The search can miss a form's lowest cluster, and the slab, its mesh or a sheet's cell can be too small. A search of twice the effort from another seed, on 25 random pairs whose surface mostly stays intact, ended over 0.1 eV lower for 8 of 129 structures and as much higher for 1 (by at most 1.2 eV, or 11% of that one's binding against free atoms). It found 6 forms that the first hadn't, and missed 3. With a denser mesh (and a metal one layer thicker) or a wider sheet, the binding per atom of 12 clusters of four against free atoms moved by at most 0.09 eV (2%). Heaped less flat moved by at most 0.11 eV (10% of its mean size), but for one case whose new search missed the lowest heap, by 2.0 eV."], "members": [{"member": "2 atoms", "note": "Its own record lists doubts.", "PBEsol": 0.05, "RPBE": 0.1}, {"member": "3 atoms", "note": "Its own record lists doubts.", "PBEsol": 0.15}, {"member": "4 atoms", "note": "Its own record lists doubts.", "PBEsol": 0.47, "RPBE": 0.39}, {"member": "5 atoms", "note": "Its own record lists doubts.", "PBEsol": 0.49, "r²SCAN+rVV10": 0.5, "RPBE": 0.39}, {"member": "6 atoms", "note": "Its own record lists doubts.", "PBEsol": 0.46, "RPBE": 0.44}]}, {"quantity": "energy per atom over the bulk metal, in eV", "methods_and_checks": ["Slab DFT in our DFT code, on the lowest flat and heaped clusters that a search with learned potentials and DFT found. Each semilocal method relaxed those, and any hybrid's or VASP's values are single points. A positive binding is a gain. One that breaks or much stretches a bond of the slab counts as reacted, and is used only where no other was found, or where most clusters react. A cluster is heaped if an atom sits on top of others, or stands over 1.2 Å above one and clearly further from the slab, so an upright one counts. Any other is called flat, and can be tilted, puckered or even three-dimensional. Either may be a saddle. This method missed our own marks against measurements. In r²SCAN+rVV10, dimers' binding on metals had a median error of 47% (0.09 eV; always guessing the measured median gives 34%), too strong in 6 of 14, with the right sign in 10 of 11 changes over 0.1 eV. Lone atoms' binding, nearly all on metals, had a median error of 26% (0.53 eV; always guessing the measured median gives 15%), too strong in 21 of 26, with the right sign in 48 of 62 changes over 0.1 eV. Whether the flat cluster of six is the lower gave the observed wetting in 50 of 59 pairs, and wrongly said 'wets' in 9 and 'does not wet' in 0, while guessing that metals alone are wetted gets 50. No nitride, silica or passivated face was among these. The search can miss a form's lowest cluster, and the slab, its mesh or a sheet's cell can be too small. A search of twice the effort from another seed, on 25 random pairs whose surface mostly stays intact, ended over 0.1 eV lower for 8 of 129 structures and as much higher for 1 (by at most 1.2 eV, or 11% of that one's binding against free atoms). It found 6 forms that the first hadn't, and missed 3. With a denser mesh (and a metal one layer thicker) or a wider sheet, the binding per atom of 12 clusters of four against free atoms moved by at most 0.09 eV (2%). Heaped less flat moved by at most 0.11 eV (10% of its mean size), but for one case whose new search missed the lowest heap, by 2.0 eV."], "members": [{"member": "2 atoms", "note": "Its own record lists doubts.", "PBEsol": 0.89, "r²SCAN+rVV10": 0.65, "RPBE": 0.65}, {"member": "3 atoms", "note": "Its own record lists doubts.", "PBEsol": 0.85, "r²SCAN+rVV10": 0.63, "RPBE": 0.63}, {"member": "4 atoms", "note": "Its own record lists doubts.", "PBEsol": 0.75, "r²SCAN+rVV10": 0.58}, {"member": "5 atoms", "note": "Its own record lists doubts.", "PBEsol": 0.68, "r²SCAN+rVV10": 0.51, "RPBE": 0.5}, {"member": "6 atoms", "note": "Its own record lists doubts.", "PBEsol": 0.64, "r²SCAN+rVV10": 0.45, "RPBE": 0.46}]}, {"quantity": "heaped less flat, for the whole cluster (positive if flat is lower), in eV", "methods_and_checks": ["Slab DFT in our DFT code, on the lowest flat and heaped clusters that a search with learned potentials and DFT found. Each semilocal method relaxed those, and any hybrid's or VASP's values are single points. A positive binding is a gain. One that breaks or much stretches a bond of the slab counts as reacted, and is used only where no other was found, or where most clusters react. A cluster is heaped if an atom sits on top of others, or stands over 1.2 Å above one and clearly further from the slab, so an upright one counts. Any other is called flat, and can be tilted, puckered or even three-dimensional. Either may be a saddle. This method missed our own marks against measurements. In r²SCAN+rVV10, dimers' binding on metals had a median error of 47% (0.09 eV; always guessing the measured median gives 34%), too strong in 6 of 14, with the right sign in 10 of 11 changes over 0.1 eV. Lone atoms' binding, nearly all on metals, had a median error of 26% (0.53 eV; always guessing the measured median gives 15%), too strong in 21 of 26, with the right sign in 48 of 62 changes over 0.1 eV. Whether the flat cluster of six is the lower gave the observed wetting in 50 of 59 pairs, and wrongly said 'wets' in 9 and 'does not wet' in 0, while guessing that metals alone are wetted gets 50. No nitride, silica or passivated face was among these. The search can miss a form's lowest cluster, and the slab, its mesh or a sheet's cell can be too small. A search of twice the effort from another seed, on 25 random pairs whose surface mostly stays intact, ended over 0.1 eV lower for 8 of 129 structures and as much higher for 1 (by at most 1.2 eV, or 11% of that one's binding against free atoms). It found 6 forms that the first hadn't, and missed 3. With a denser mesh (and a metal one layer thicker) or a wider sheet, the binding per atom of 12 clusters of four against free atoms moved by at most 0.09 eV (2%). Heaped less flat moved by at most 0.11 eV (10% of its mean size), but for one case whose new search missed the lowest heap, by 2.0 eV."], "members": [{"member": "4 atoms", "note": "Its own record lists doubts.", "PBEsol": 1.39, "r²SCAN+rVV10": 1.46, "RPBE": 1.12}, {"member": "5 atoms", "note": "Its own record lists doubts.", "PBEsol": 0.99, "r²SCAN+rVV10": 0.98, "RPBE": 0.72}, {"member": "6 atoms", "note": "Its own record lists doubts.", "PBEsol": 0.78, "r²SCAN+rVV10": 0.96, "RPBE": 0.65}], "agreement": {"margin": 0.05, "r²SCAN+rVV10 against PBEsol": {"on_each_member's_sign": {"agree": 3, "disagree": 0}, "on_each_pair's_order": {"agree": 2, "disagree": 0, "too_close_to_tell": 1}, "mean_difference": 0.08, "mean_absolute_difference_as_percent_of_the_mean_size": 8.2, "mean_absolute_difference_in_changes_between_members_as_percent_of_their_mean_size": 31.1}, "RPBE against PBEsol": {"on_each_member's_sign": {"agree": 3, "disagree": 0}, "on_each_pair's_order": {"agree": 3, "disagree": 0}, "mean_difference": -0.223, "mean_absolute_difference_as_percent_of_the_mean_size": 21.2, "mean_absolute_difference_in_changes_between_members_as_percent_of_their_mean_size": 23.0}}}]}